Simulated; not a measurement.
{"series": "Local modes of La_Zr–H_i in monoclinic ZrO₂, by charge", "what_changes": "the charge", "about": "These values are gathered from the members' own records, and the series may have further members that aren't given here. A pair of members is compared in the methods that have both. The methods disagree on it if two put it in opposite orders, each by more than any stated margin, and it's otherwise too close to tell if one is within that margin. Signs are counted likewise. A percentage is null where the mean size is within the margin. Agreement between methods doesn't show that they're right.", "quantities": [{"quantity": "the harmonic wavenumber of the highest local vibrational mode of the defect's light atoms and their neighbours, in cm⁻¹", "methods_and_checks": ["Plane-wave PAW DFT in VASP, by finite displacements, in cells of 64 to 224 sites. Each method relaxes the defect itself, on one fixed lattice. A mode counts as local only outside the host's phonon bands, so a defect with none may still vibrate faster than one whose mode lies in a gap between them. Another method's value is for the mode that is highest in r²SCAN, though it may not be that method's own highest. It's r²SCAN's value times their ratio, which may be from a smaller cell or fewer k-points. A small v is a vacancy. For modes of H, r²SCAN passed a check against 43 measured lines, mostly stretches, in Si, Ge, III–V and II–VI compounds and oxides. Taking the anharmonic fundamental where one is given, it was 3.3% off on average and 12% at worst, and its changes between defects in one host were 15% off, with the right sign in all 61 that were over 3%. Ten of those stretches have only a harmonic value, which was 5% too high on average. With the same anharmonic shifts, HSE06 was about 4% off (mostly too high), PBEsol 6% (mostly too low) and RPBE 3%."], "members": [{"member": "-2", "note": "In r²SCAN it lies 62% above the host's phonon bands. The light atom with the largest share is H (97%), which is nearest to Zr at 2.07 Å and Zr at 2.10 Å.", "r²SCAN": 1307.0, "HSE06": 1318.0, "PBEsol": 1245.0, "RPBE": 1296.0}, {"member": "0", "note": "In r²SCAN it lies 321% above the host's phonon bands. The light atom with the largest share is H (94%), which is nearest to O at 0.98 Å and Zr at 2.29 Å. Its form may be metastable in r²SCAN.", "r²SCAN": 3391.0, "HSE06": 3517.0, "PBEsol": 3130.0, "RPBE": 3239.0}], "agreement": {"margin": 10.0, "all methods": {"on_each_member's_sign": {"agree": 2, "disagree": 0}, "on_each_pair's_order": {"agree": 1, "disagree": 0}}, "HSE06 against r²SCAN": {"on_each_member's_sign": {"agree": 2, "disagree": 0}, "on_each_pair's_order": {"agree": 1, "disagree": 0}, "mean_difference": 68.5, "mean_absolute_difference_as_percent_of_the_mean_size": 2.9, "mean_absolute_difference_in_changes_between_members_as_percent_of_their_mean_size": 5.5}, "PBEsol against r²SCAN": {"on_each_member's_sign": {"agree": 2, "disagree": 0}, "on_each_pair's_order": {"agree": 1, "disagree": 0}, "mean_difference": -162.0, "mean_absolute_difference_as_percent_of_the_mean_size": 6.9, "mean_absolute_difference_in_changes_between_members_as_percent_of_their_mean_size": 9.5}, "RPBE against r²SCAN": {"on_each_member's_sign": {"agree": 2, "disagree": 0}, "on_each_pair's_order": {"agree": 1, "disagree": 0}, "mean_difference": -81.5, "mean_absolute_difference_as_percent_of_the_mean_size": 3.5, "mean_absolute_difference_in_changes_between_members_as_percent_of_their_mean_size": 6.8}}}]}